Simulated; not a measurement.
{"series": "Wet etching by water, helped by H₃PO₄, with 3 further water molecules: Si–H, with H or F on the centre", "what_changes": "the number of F groups on the centre", "about": "These values are gathered from the members' own records, and the series may have further members that aren't given here. A pair of members is compared in the methods that have both. The methods disagree on it if two put it in opposite orders, each by more than any stated margin, and it's otherwise too close to tell if one is within that margin. Signs are counted likewise. A percentage is null where the mean size is within the margin. Agreement between methods doesn't show that they're right.", "quantities": [{"quantity": "the free-energy barrier at 25 °C, in kJ/mol, as the largest rise from the separate reactants, their complex or an intermediate", "methods_and_checks": ["Each cluster is a free molecule, whose name gives the bond that breaks after a dash, or as atoms 1 and 2 of its SMILES, and one step's rate isn't a film's etch rate. The functionals' values are def2-TZVPD single points by PySCF 2.15.1, in SMD water unless another continuum is named, on B3LYP-D4's structures, which a learned potential proposed, and with B3LYP-D4's vibrations. Any CCSD(T) is Psi4 1.11's DLPNO, with MP2's correction to the basis limit and ωB97M-V's solvation. The separate reactants are the cluster alone, and the etchant with its waters, each at 1 mol/L but for water, which is pure. Every method's barrier is along the path whose top is the lowest found by ωB97M-V, though it may start from a minimum beside that path, and every method's highest free energy is on that same path, which needn't be the lowest by the other methods. These calculations missed their check against measurements. ωB97M-V's barriers are 13 kJ/mol (17%) off on average for molecules in water, and order 49 of 53 clearly different pairs rightly, but its differences are about as far off as the measured ones are large. Against films' etch rates it's 27 kJ/mol (30%) off for Si, Ge and their compounds, and 44 (54%) too low for metals' oxides. It orders only 24 of 35 clear pairs of films rightly, and wrongly makes nitride faster than silica in dilute HF, and Ge slower than Si in H₂O₂.", "Water's own path also runs in such a bath, so a barrier above water's doesn't mean that this etchant slows the step."], "members": [{"member": "SiH₃–H", "note": "Direct.", "ωB97M-V": 130.3, "PBE0-D3(BJ)": 116.7, "r²SCAN-D4": 109.3, "LC-ωPBE-D3(BJ)": 125.9, "CCSD(T)": 142.7, "ωB97M-V in C-PCM": 136.0}, {"member": "SiF₃–H", "note": "Associative.", "ωB97M-V": 72.8, "PBE0-D3(BJ)": 63.9, "r²SCAN-D4": 59.6, "LC-ωPBE-D3(BJ)": 68.5, "ωB97M-V in C-PCM": 70.9}], "agreement": {"margin": 4.0, "all methods": {"on_each_member's_sign": {"agree": 2, "disagree": 0}, "on_each_pair's_order": {"agree": 1, "disagree": 0}}, "PBE0-D3(BJ) against ωB97M-V": {"on_each_member's_sign": {"agree": 2, "disagree": 0}, "on_each_pair's_order": {"agree": 1, "disagree": 0}, "mean_difference": -11.3, "mean_absolute_difference_as_percent_of_the_mean_size": 11.1, "mean_absolute_difference_in_changes_between_members_as_percent_of_their_mean_size": 8.2}, "r²SCAN-D4 against ωB97M-V": {"on_each_member's_sign": {"agree": 2, "disagree": 0}, "on_each_pair's_order": {"agree": 1, "disagree": 0}, "mean_difference": -17.1, "mean_absolute_difference_as_percent_of_the_mean_size": 16.8, "mean_absolute_difference_in_changes_between_members_as_percent_of_their_mean_size": 13.6}, "LC-ωPBE-D3(BJ) against ωB97M-V": {"on_each_member's_sign": {"agree": 2, "disagree": 0}, "on_each_pair's_order": {"agree": 1, "disagree": 0}, "mean_difference": -4.35, "mean_absolute_difference_as_percent_of_the_mean_size": 4.3, "mean_absolute_difference_in_changes_between_members_as_percent_of_their_mean_size": 0.2}, "ωB97M-V in C-PCM against ωB97M-V": {"on_each_member's_sign": {"agree": 2, "disagree": 0}, "on_each_pair's_order": {"agree": 1, "disagree": 0}, "mean_difference": 1.9, "mean_absolute_difference_as_percent_of_the_mean_size": 3.7, "mean_absolute_difference_in_changes_between_members_as_percent_of_their_mean_size": 13.2}}}, {"quantity": "the path's highest free energy above the separate reactants at 25 °C, in kJ/mol", "methods_and_checks": ["Each cluster is a free molecule, whose name gives the bond that breaks after a dash, or as atoms 1 and 2 of its SMILES, and one step's rate isn't a film's etch rate. The functionals' values are def2-TZVPD single points by PySCF 2.15.1, in SMD water unless another continuum is named, on B3LYP-D4's structures, which a learned potential proposed, and with B3LYP-D4's vibrations. Any CCSD(T) is Psi4 1.11's DLPNO, with MP2's correction to the basis limit and ωB97M-V's solvation. The separate reactants are the cluster alone, and the etchant with its waters, each at 1 mol/L but for water, which is pure. Every method's barrier is along the path whose top is the lowest found by ωB97M-V, though it may start from a minimum beside that path, and every method's highest free energy is on that same path, which needn't be the lowest by the other methods. These calculations missed their check against measurements. ωB97M-V's barriers are 13 kJ/mol (17%) off on average for molecules in water, and order 49 of 53 clearly different pairs rightly, but its differences are about as far off as the measured ones are large. Against films' etch rates it's 27 kJ/mol (30%) off for Si, Ge and their compounds, and 44 (54%) too low for metals' oxides. It orders only 24 of 35 clear pairs of films rightly, and wrongly makes nitride faster than silica in dilute HF, and Ge slower than Si in H₂O₂.", "Water's own path also runs in such a bath, so a barrier above water's doesn't mean that this etchant slows the step."], "members": [{"member": "SiH₃–H", "ωB97M-V": 130.3, "PBE0-D3(BJ)": 116.7, "r²SCAN-D4": 109.3, "LC-ωPBE-D3(BJ)": 125.9, "CCSD(T)": 142.7, "ωB97M-V in C-PCM": 136.0}, {"member": "SiF₃–H", "ωB97M-V": 72.8, "PBE0-D3(BJ)": 63.9, "r²SCAN-D4": 55.3, "LC-ωPBE-D3(BJ)": 68.5, "ωB97M-V in C-PCM": 70.9}], "agreement": {"margin": 4.0, "all methods": {"on_each_member's_sign": {"agree": 2, "disagree": 0}, "on_each_pair's_order": {"agree": 1, "disagree": 0}}, "PBE0-D3(BJ) against ωB97M-V": {"on_each_member's_sign": {"agree": 2, "disagree": 0}, "on_each_pair's_order": {"agree": 1, "disagree": 0}, "mean_difference": -11.3, "mean_absolute_difference_as_percent_of_the_mean_size": 11.1, "mean_absolute_difference_in_changes_between_members_as_percent_of_their_mean_size": 8.2}, "r²SCAN-D4 against ωB97M-V": {"on_each_member's_sign": {"agree": 2, "disagree": 0}, "on_each_pair's_order": {"agree": 1, "disagree": 0}, "mean_difference": -19.3, "mean_absolute_difference_as_percent_of_the_mean_size": 19.0, "mean_absolute_difference_in_changes_between_members_as_percent_of_their_mean_size": 6.1}, "LC-ωPBE-D3(BJ) against ωB97M-V": {"on_each_member's_sign": {"agree": 2, "disagree": 0}, "on_each_pair's_order": {"agree": 1, "disagree": 0}, "mean_difference": -4.35, "mean_absolute_difference_as_percent_of_the_mean_size": 4.3, "mean_absolute_difference_in_changes_between_members_as_percent_of_their_mean_size": 0.2}, "ωB97M-V in C-PCM against ωB97M-V": {"on_each_member's_sign": {"agree": 2, "disagree": 0}, "on_each_pair's_order": {"agree": 1, "disagree": 0}, "mean_difference": 1.9, "mean_absolute_difference_as_percent_of_the_mean_size": 3.7, "mean_absolute_difference_in_changes_between_members_as_percent_of_their_mean_size": 13.2}}}]}